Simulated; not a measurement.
{"material": "F-43m AlAs(110) on P-3m1 SrMg₂Sb₂(0001)", "family": "junctions of semiconductors and insulators", "design": {"substrate": "SrMg2Sb2", "film": "AlAs", "fit": 1}, "method": "One abrupt interface between two stoichiometric slabs in vacuum, at 0 K, with the film strained to the substrate. Indices are on the axes of each space group's standard setting. Each crystal was relaxed beforehand in r²SCAN+rVV10 in VASP. The learned potential PET-MAD ranked its faces and endings, and with D3 chose the arrangement, and but for magnetic metals and some other magnets set the film's thinning and inner displacements and each slab's far face, which DFT holds as they are. r²SCAN+rVV10 in our DFT code (PAW, 480 eV, dipole correction) relaxed up to 6 Å on each side of the interface, and the same atoms of each slab alone, for up to three pairs of endings. The values are those of the pair with the highest work of separation less the cost of its two cuts, which is the potential's less what the bare slabs gain in DFT. Band edges are those of the unstrained bulk crystals in HSE06, plus any spin–orbit shift from r²SCAN in VASP, lined up by the atoms' potentials in each slab's middle, and followed to the interface along any field there.", "check_against_measurements": {"summary": "The valence offsets were compared with published measurements on 103 pairs, whatever face was measured, and the conduction offsets on 40, many of them derived from measured gaps. They were 0.91 and 0.93 eV off (root mean square). Half of the valence offsets were within 0.38 eV, but 19 missed by over 1 eV, and the worst by 3.9 eV. Sorted afterwards, those with a face that is said to be made neutral by a partly filled plane, or with a warning of a field, did no better than predicting no change, and those with a gap of over 6 eV were about 1.2 eV off. The work and the dipole are unchecked. About a fifth of the library was added after this comparison: most of its magnets, ordered alloys and semimetals, every crystal of over 24 atoms, and those with Pr, Nd or a noble gas.", "properties": {"valence offset": {"bar": "missed, with a mean error in a change of 0.92 eV, against a bar of 0.35 and 1.76 for predicting no change", "least_change_taken_as_resolved": "0.95 eV"}, "conduction offset": {"bar": "missed, with a mean error in a change of 0.70 eV, against a bar of 0.35 and 1.42 for predicting no change", "least_change_taken_as_resolved": "0.95 eV"}}}, "known_limit": "Our DFT code often warns that a k-mesh, which is shifted off Γ, lacks the crystal's symmetry. For 107 bulk crystals with that warning, the HSE06 gaps were within 0.1 eV of VASP's. Its effect on the slabs is untested.", "warnings": ["Nothing tests how far the two crystals would react in time, or whether this interface could be grown. Other faces, endings or oxygen contents can give very different values."], "substrate": {"formula": "SrMg2Sb2", "space_group": "P-3m1", "lattice_lengths_A": [4.714, 4.714, 7.824], "face": "(0001)", "cells_in_the_ending": 1, "outer_planes_before_relaxing": "Mg, Sb at 0.9 Å, Sr at 2.9 Å", "on_the_relaxed_bare_face": "each element's outermost atom lies at a depth of 0.0 Å for Mg, 0.6 Å for Sb and 2.7 Å for Sr", "hse06_gap_eV": 1.29, "r2scan_rvv10_gap_without_spin_orbit_coupling_eV": 1.3, "spin_orbit_coupling_included": true, "bare_ionisation_energy_eV": 4.08, "bare_electron_affinity_eV": 2.78}, "film": {"formula": "AlAs", "space_group": "F-43m", "lattice_lengths_A": [5.667, 5.667, 5.667], "face": "(110)", "cells_in_the_ending": 1, "outer_planes_before_relaxing": "AlAs, AlAs at 2.0 Å", "on_the_relaxed_bare_face": "each element's outermost atom lies at a depth of 0.0 Å for As and 0.7 Å for Al", "note": "The lattice lengths are the unstrained crystal's, and the bare levels the strained film's.", "hse06_gap_eV": 1.98, "r2scan_rvv10_gap_without_spin_orbit_coupling_eV": 1.76, "spin_orbit_coupling_included": true, "bare_ionisation_energy_eV": 5.88, "bare_electron_affinity_eV": 3.9}, "fit": "4 cells of AlAs(110) on 5 of SrMg₂Sb₂(0001), with [1-10] along [1-100], in 96.2 Å² and 147 atoms; the film is strained by +4.0% and +1.9% in the plane and −1.7% along its normal", "values": {"valence_offset_eV": -0.71, "conduction_offset_eV": -0.02, "work_of_separation_J_per_m2": 0.77, "shortest_distance_across_A": 2.54, "interface_dipole_eV": 1.09, "alignment": "between types I and II, as the two conduction edges are nearly level"}, "standard_errors": {}, "definitions": {"valence_offset_eV": "The film's valence edge less the substrate's.", "conduction_offset_eV": "The film's conduction edge less the substrate's.", "work_of_separation_J_per_m2": "The energy to part the interface into two relaxed slabs, with the film still strained.", "shortest_distance_across_A": "The shortest distance between an atom of the substrate and one of the film.", "interface_dipole_eV": "How far joining raises the film's levels against the substrate's, from where a common vacuum level puts them."}, "search": ["the learned potential PET-MAD, with D3's dispersion, relaxed 32 placings, and has a work of separation of 0.81 J/m² for this one", "SrMg₂Sb₂ ends, before relaxing and in one cell of its face, in Mg, Sb at 0.9 Å, Sr at 2.9 Å", "AlAs ends, before relaxing and in one cell of its face, in AlAs, AlAs at 2.0 Å"], "other_endings": [], "bonding": "shortest distance across 2.54 Å (As–Mg, the film's atom first); contacts within 1.17 times their covalent radii and 0.7 Å of both atoms' shortest: As–Mg 5.2 per nm² at 2.54–3.03 Å, Al–Sb 3.1 per nm² at 2.77–2.89 Å", "structure": {"cell_A": [[0.0, 8.164, 0.0], [-11.784, -4.082, 0.0], [0.0, 0.0, 53.76]], "symbols": "Mg Sb Sr Sb Mg Mg Sb Sr Sb Mg Mg Sb Sr Sb Mg Mg Sb Sr Sb Mg Mg Sb Sr Sb Mg Mg Sb Sr Sb Mg Mg Sb Sr Sb Mg Mg Sb Sr Sb Mg Mg Sb Sr Sb Mg Mg Sb Sr Sb Mg Mg Sb Sr Sb Mg Mg Sb Sr Sb Mg Mg Sb Sr Sb Mg Mg Sb Sr Sb Mg Mg Sb Sr Sb Mg Al As Al As Al As Al As Al As Al As Al As Al As Al As Al As Al As Al As Al As Al As Al As Al As Al As Al As Al As Al As Al As Al As Al As Al As Al As Al As Al As Al As Al As Al As Al As Al As Al As Al As Al As Al As", "substrate_atoms": 75, "positions_from_the_learned_potential_A": [[-7.07, 1.36, 7.25], [-9.43, 2.72, 7.81], [-9.42, 0.0, 9.91], [-7.07, 1.36, 11.9], [-9.43, 2.72, 12.8], [-7.07, 1.36, 14.8], [-9.43, 2.72, 15.7], [-9.43, 0.0, 17.72], [-7.07, 1.36, 19.73], [-9.43, 2.72, 20.63], [-7.07, 1.36, 22.63], [-9.43, 2.72, 23.53], [-9.45, 0.05, 25.52], [-6.97, 1.4, 27.85], [-9.56, 2.91, 28.31], [-2.36, 1.36, 7.25], [-4.72, 2.72, 7.81], [-4.71, 0.0, 9.91], [-2.36, 1.36, 11.9], [-4.71, 2.72, 12.8], [-2.36, 1.36, 14.8], [-4.71, 2.72, 15.7], [-4.71, 0.0, 17.72], [-2.36, 1.36, 19.73], [-4.71, 2.72, 20.63], [-2.36, 1.36, 22.63], [-4.71, 2.72, 23.53], [-4.72, 0.04, 25.56], [-2.0, 1.44, 27.68], [-4.45, 2.89, 28.48], [-4.72, 5.45, 7.25], [-7.07, -1.36, 7.81], [-7.07, 4.08, 9.91], [-4.71, 5.44, 11.9], [-7.07, -1.36, 12.8], [-4.71, 5.44, 14.8], [-7.07, -1.36, 15.7], [-7.07, 4.08, 17.72], [-4.71, 5.44, 19.73], [-7.07, -1.36, 20.63], [-4.71, 5.44, 22.63], [-7.07, -1.36, 23.53], [-7.04, 4.02, 25.48], [-4.85, 5.44, 27.34], [-7.21, -1.43, 28.19], [-9.43, -2.72, 7.25], [-0.0, 2.72, 7.81], [-11.78, -4.08, 9.91], [-9.43, -2.72, 11.9], [-0.0, 2.72, 12.8], [-9.43, -2.72, 14.8], [-0.0, 2.72, 15.7], [0.0, 0.0, 17.72], [-9.43, -2.72, 19.73], [-0.0, 2.72, 20.63], [-9.43, -2.72, 22.63], [-0.0, 2.72, 23.53], [-0.04, 8.12, 25.5], [-9.41, -2.75, 27.05], [-11.17, -1.35, 28.63], [-0.0, 5.45, 7.25], [-2.36, 6.81, 7.81], [-2.35, 4.08, 9.91], [-0.0, 5.44, 11.9], [-2.36, 6.8, 12.8], [-0.0, 5.44, 14.8], [-2.36, 6.8, 15.7], [-2.36, 4.08, 17.72], [-0.0, 5.44, 19.73], [-2.36, 6.8, 20.63], [-0.0, 5.44, 22.63], [-2.36, 6.8, 23.53], [-2.33, 4.1, 25.61], [-0.18, 5.41, 28.04], [-2.69, 6.92, 28.22], [-7.92, 5.26, 45.85], [-3.19, 3.22, 46.51], [-4.54, 3.22, 44.46], [-5.99, 5.26, 44.37], [-7.51, 5.26, 42.39], [-3.08, 3.22, 42.42], [-4.55, 3.22, 40.44], [-6.0, 5.26, 40.44], [-7.5, 5.26, 38.47], [-3.05, 3.22, 38.47], [-4.55, 3.22, 36.5], [-6.0, 5.26, 36.5], [-7.52, 5.26, 34.59], [-3.04, 3.21, 34.56], [-4.54, 3.22, 32.62], [-5.96, 5.27, 32.65], [-7.83, 5.26, 31.16], [-3.13, 3.33, 30.68], [-2.03, 5.26, 45.85], [-9.08, -0.87, 46.51], [-10.43, -0.87, 44.46], [-0.1, 5.26, 44.37], [-1.62, 5.26, 42.39], [-8.97, -0.86, 42.42], [-10.44, -0.86, 40.44], [-0.11, 5.26, 40.44], [-1.61, 5.26, 38.47], [-8.95, -0.86, 38.47], [-10.44, -0.86, 36.5], [-0.11, 5.26, 36.5], [-1.6, 5.25, 34.53], [-8.93, -0.86, 34.54], [-10.42, -0.89, 32.59], [-0.06, 5.22, 32.57], [-1.56, 5.28, 30.62], [-9.02, -0.88, 30.51], [-7.92, 1.18, 45.85], [-3.19, -0.87, 46.51], [-4.54, -0.87, 44.46], [-5.99, 1.18, 44.37], [-7.51, 1.18, 42.39], [-3.08, -0.86, 42.42], [-4.55, -0.86, 40.44], [-6.0, 1.18, 40.44], [-7.5, 1.18, 38.47], [-3.05, -0.86, 38.47], [-4.55, -0.86, 36.5], [-6.0, 1.18, 36.5], [-7.48, 1.19, 34.5], [-3.03, -0.86, 34.55], [-4.53, -0.85, 32.6], [-5.97, 1.17, 32.5], [-7.54, 1.19, 30.56], [-3.03, -0.91, 30.72], [-2.03, 1.18, 45.85], [-9.08, 3.22, 46.51], [-10.43, 3.22, 44.46], [-0.1, 1.18, 44.37], [-1.62, 1.18, 42.39], [-8.97, 3.22, 42.42], [-10.44, 3.22, 40.44], [-0.11, 1.18, 40.44], [-1.61, 1.18, 38.47], [-8.95, 3.22, 38.47], [-10.44, 3.22, 36.5], [-0.11, 1.18, 36.5], [-1.58, 1.19, 34.49], [-8.95, 3.22, 34.55], [-10.51, 3.23, 32.63], [-0.12, 1.2, 32.43], [-1.88, 1.23, 30.55], [-8.96, 3.19, 30.77]], "relaxed_positions_A": [[-7.07, 1.36, 7.25], [-9.43, 2.72, 7.81], [-9.42, 0.0, 9.91], [-7.07, 1.36, 11.9], [-9.43, 2.72, 12.8], [-7.07, 1.36, 14.8], [-9.43, 2.72, 15.7], [-9.43, 0.0, 17.72], [-7.07, 1.36, 19.73], [-9.43, 2.72, 20.63], [-7.07, 1.36, 22.63], [-9.43, 2.72, 23.53], [-9.44, 0.03, 25.5], [-6.96, 1.4, 27.88], [-9.57, 2.91, 28.33], [-2.36, 1.36, 7.25], [-4.72, 2.72, 7.81], [-4.71, 0.0, 9.91], [-2.36, 1.36, 11.9], [-4.71, 2.72, 12.8], [-2.36, 1.36, 14.8], [-4.71, 2.72, 15.7], [-4.71, 0.0, 17.72], [-2.36, 1.36, 19.73], [-4.71, 2.72, 20.63], [-2.36, 1.36, 22.63], [-4.71, 2.72, 23.53], [-4.73, 0.03, 25.53], [-2.0, 1.44, 27.69], [-4.45, 2.88, 28.49], [-4.72, 5.45, 7.25], [-7.07, -1.36, 7.81], [-7.07, 4.08, 9.91], [-4.71, 5.44, 11.9], [-7.07, -1.36, 12.8], [-4.71, 5.44, 14.8], [-7.07, -1.36, 15.7], [-7.07, 4.08, 17.72], [-4.71, 5.44, 19.73], [-7.07, -1.36, 20.63], [-4.71, 5.44, 22.63], [-7.07, -1.36, 23.53], [-7.04, 4.02, 25.47], [-4.85, 5.44, 27.35], [-7.19, -1.43, 28.19], [-9.43, -2.72, 7.25], [-0.0, 2.72, 7.81], [-11.78, -4.08, 9.91], [-9.43, -2.72, 11.9], [0.0, 2.72, 12.8], [-9.43, -2.72, 14.8], [0.0, 2.72, 15.7], [0.0, 0.0, 17.72], [-9.43, -2.72, 19.73], [0.0, 2.72, 20.63], [-9.43, -2.72, 22.63], [0.0, 2.72, 23.53], [-0.03, 8.14, 25.49], [-9.4, -2.76, 27.09], [-11.18, -1.34, 28.63], [-0.0, 5.45, 7.25], [-2.36, 6.81, 7.81], [-2.35, 4.08, 9.91], [0.0, 5.44, 11.9], [-2.36, 6.8, 12.8], [0.0, 5.44, 14.8], [-2.36, 6.8, 15.7], [-2.36, 4.08, 17.72], [0.0, 5.44, 19.73], [-2.36, 6.8, 20.63], [0.0, 5.44, 22.63], [-2.36, 6.8, 23.53], [-2.33, 4.1, 25.59], [-0.19, 5.42, 28.07], [-2.69, 6.92, 28.23], [-7.92, 5.26, 45.88], [-3.18, 3.22, 46.54], [-4.54, 3.22, 44.48], [-5.98, 5.26, 44.4], [-7.51, 5.26, 42.42], [-3.07, 3.22, 42.45], [-4.55, 3.22, 40.47], [-6.0, 5.26, 40.47], [-7.49, 5.26, 38.5], [-3.05, 3.22, 38.5], [-4.55, 3.22, 36.53], [-6.0, 5.26, 36.53], [-7.52, 5.26, 34.6], [-3.05, 3.21, 34.59], [-4.54, 3.22, 32.63], [-5.96, 5.28, 32.65], [-7.83, 5.27, 31.15], [-3.12, 3.34, 30.69], [-2.03, 5.26, 45.88], [-9.08, -0.87, 46.54], [-10.43, -0.87, 44.48], [-0.09, 5.26, 44.4], [-1.61, 5.26, 42.42], [-8.97, -0.86, 42.45], [-10.44, -0.86, 40.47], [-0.1, 5.26, 40.47], [-1.6, 5.26, 38.5], [-8.94, -0.86, 38.5], [-10.44, -0.86, 36.53], [-0.1, 5.26, 36.53], [-1.6, 5.25, 34.54], [-8.93, -0.86, 34.58], [-10.41, -0.89, 32.61], [-0.06, 5.22, 32.58], [-1.55, 5.28, 30.62], [-9.03, -0.86, 30.53], [-7.92, 1.18, 45.88], [-3.18, -0.87, 46.54], [-4.54, -0.87, 44.48], [-5.98, 1.18, 44.4], [-7.51, 1.18, 42.42], [-3.07, -0.86, 42.45], [-4.55, -0.86, 40.47], [-6.0, 1.18, 40.47], [-7.49, 1.18, 38.5], [-3.05, -0.86, 38.5], [-4.55, -0.86, 36.53], [-6.0, 1.18, 36.53], [-7.48, 1.19, 34.52], [-3.03, -0.86, 34.58], [-4.53, -0.85, 32.62], [-5.97, 1.17, 32.52], [-7.56, 1.19, 30.58], [-3.03, -0.91, 30.74], [-2.03, 1.18, 45.88], [-9.08, 3.22, 46.54], [-10.43, 3.22, 44.48], [-0.09, 1.18, 44.4], [-1.61, 1.18, 42.42], [-8.97, 3.22, 42.45], [-10.44, 3.22, 40.47], [-0.1, 1.18, 40.47], [-1.6, 1.18, 38.5], [-8.94, 3.22, 38.5], [-10.44, 3.22, 36.53], [-0.1, 1.18, 36.53], [-1.58, 1.19, 34.5], [-8.96, 3.22, 34.57], [-10.51, 3.23, 32.64], [-0.13, 1.21, 32.45], [-1.89, 1.23, 30.56], [-8.96, 3.2, 30.78]], "largest_force_eV_per_A": 0.031}, "run_times": ["structure search with the learned potential PET-MAD and D3 (147 atoms): 179 s on 16 vCPUs (AMD EPYC).", "r²SCAN+rVV10 potentials and edges of a bulk crystal in our DFT code, 2 runs (2 to 5 atoms): 4 to 6 s each on 16 vCPUs (AMD EPYC).", "HSE06 band edges of a bulk crystal in our DFT code, 2 runs (2 to 5 atoms): 6 to 12 s each on 16 vCPUs (AMD EPYC).", "r²SCAN+rVV10 relaxation of a slab in our DFT code, 3 runs (72 to 147 atoms): 30 to 541 s each on 16 vCPUs (AMD EPYC, Intel Xeon).", "r²SCAN+rVV10 single point of a slab in our DFT code, 3 runs (72 to 147 atoms): 39 to 537 s each on 16 vCPUs (AMD EPYC, Intel Xeon)."]}